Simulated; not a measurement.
{"property": "segregation of a dopant, solute or vacancy to a planar fault", "host": "Re", "host_structure": "hcp", "fault": "I2 stacking fault on (0 0 0 1)", "guest": "interstitial B", "series": ["Interstitials at the I2 stacking fault on (0 0 0 1) in hcp Re"], "definition": "A segregation energy is that of the cell with the guest at a site, less that with it at the reference, 11.2 Å from the fault's middle. A negative one means that the fault binds the guest.", "method": "r²SCAN, with plane waves and PAW, in a fixed periodic cell of 144 sites, in which the faults lie 27 Å apart and the guest 9.6 Å from its images. The learned potential PET-MAD, which knows no charge, relaxed 12 starts, in the empty spheres near the fault and far from it. r²SCAN relaxed every atom from 4 starts, among them the potential's lowest forms, keeping each start's symmetry. The plane waves faded out smoothly about a cutoff of 420 eV, with Gaussian smearing of 0.2 eV, and energies are taken to zero width. It was relaxed on 4×4×1 k-points, and its energy is on 7×7×2. The DFT code's search for lower electronic states ran on each final structure, on the coarser mesh, and included magnetic ones. PBEsol and RPBE repeated the main sites as single points on r²SCAN's structures, at 330 and 330 eV. The structures were scaled by 0.997 for PBEsol and 1.009 for RPBE, which brings the pure host to that functional's own volume. There is no spin–orbit coupling, and no vibration or temperature. Neighbours are listed out to 3.34 Å, or to 1.22 times the nearest one's distance if that is more.", "known_errors": "These segregation energies haven't been checked against measurements. Wider or longer cells, or denser k-meshes, moved the energies of ten substitutional solutes in nonmagnetic elemental metals by 0.005 eV (5%) on average, and at most by 0.02. Larger cells weren't tried in compounds. A search with three times the starts and no symmetry changed one of 13 cases drawn at random, none of them an interstitial, by over 0.01 eV. That was Ni in TiN, by 0.06, which can leave its site in several directions. A metal's expansion is an estimate, corrected by the finer mesh's stress and a guessed stiffness, and can differ by 0.05 Å from its relaxed structure's.", "segregation_energy_on_the_lowest_site_found_in_the_fault's_own_layers_eV": {"r2SCAN": 0.072, "PBEsol": 0.029, "RPBE": 0.038}, "agreement": "The methods agree on the sign. They span 0.043, or 93% of their mean size.", "sites": [{"height_ang": 0.0, "segregation_energy_eV": {"r2SCAN": 0.232}, "r2SCAN": {"neighbours_ang": "6 Re at 2.086", "bader_charge_e": -0.77, "segregation_on_the_coarser_mesh_eV": 0.309}}, {"height_ang": 2.22, "segregation_energy_eV": {"r2SCAN": 0.072, "PBEsol": 0.029, "RPBE": 0.038}, "r2SCAN": {"neighbours_ang": "3 Re at 2.072, 3 Re at 2.077", "bader_charge_e": -0.77, "segregation_on_the_coarser_mesh_eV": 0.125}}, {"height_ang": -4.46, "segregation_energy_eV": {"r2SCAN": 0.14}, "r2SCAN": {"neighbours_ang": "6 Re at 2.060", "bader_charge_e": -0.77, "segregation_on_the_coarser_mesh_eV": 0.143}}, {"height_ang": -11.16, "role": "the reference", "stands_at_eV": 0.0, "r2SCAN": {"neighbours_ang": "6 Re at 2.063", "bader_charge_e": -0.78}}], "relaxation_volume_at_the_reference_from_the_cell's_pressure_r2SCAN_ang3": 7.4, "clean_fault_r2SCAN": {"energy_mJ_per_m2": 201, "expansion_along_the_normal_ang": 0.01, "volume_for_each_site_ang3": 14.71}, "perfect_crystal_r2SCAN": {"space_group": "P6_3/mmc (194)", "unstrained_cell_to_which_the_indices_refer": {"a_ang": 2.759, "b_ang": 2.759, "c_ang": 4.461, "alpha": 90.0, "beta": 90.0, "gamma": 120.0}, "bulk_modulus_at_fixed_shape_and_sites_GPa": 387}, "structures_r2SCAN": {"about": "The atoms are those nearest the guest, in Å from it, with z along the fault's normal.", "cell_ang": [[8.276, -4.778, 0.0], [0.0, 9.557, 0.0], [-1.379, -0.796, 26.776]], "at_a_height_of_2.22_ang": ["B 0.000 0.000 0.000", "Re -1.472 0.849 -1.183", "Re 0.000 -1.699 -1.183", "Re 1.475 0.851 -1.184", "Re 0.000 1.682 1.218", "Re 1.457 -0.840 1.218", "Re -1.458 -0.842 1.219", "Re -0.003 -0.002 -3.346", "Re -2.768 -1.598 -1.124", "Re 2.771 -1.600 -1.120", "Re -0.001 3.200 -1.120", "Re 2.771 1.600 1.155", "Re -0.001 -3.202 1.155", "Re -2.773 1.600 1.155", "Re -1.388 0.804 3.349", "Re 0.002 -1.604 3.349", "Re 1.393 0.805 3.351", "Re 1.378 2.408 -3.362", "Re 2.775 -0.011 -3.362", "Re 1.398 -2.397 -3.363", "Re -1.377 2.409 -3.363", "Re -2.777 -0.011 -3.365", "Re -1.399 -2.400 -3.365", "Re -2.767 3.200 -1.114", "Re 1.388 -3.997 -1.114", "Re 2.769 3.201 -1.111", "Re 4.157 0.797 -1.111", "Re 2.771 -3.197 1.149", "Re -1.383 3.998 1.149", "Re -4.156 -0.804 1.150"], "at_the_reference": ["B 0.000 0.000 0.000", "Re -1.457 0.845 -1.189", "Re -0.002 1.683 1.192", "Re 0.003 -1.685 -1.189", "Re 1.456 -0.844 1.192", "Re -1.460 -0.843 1.190", "Re 1.462 0.844 -1.187", "Re -2.763 -1.595 -1.129", "Re 2.764 1.596 1.133", "Re 2.768 -1.596 -1.130", "Re 0.002 3.195 -1.130", "Re -0.002 -3.195 1.134", "Re -2.768 1.596 1.134", "Re -0.002 1.605 -3.340", "Re 1.389 -0.805 -3.340", "Re -1.394 -0.805 -3.341", "Re -1.389 0.804 3.344", "Re 0.002 -1.605 3.344", "Re 1.393 0.804 3.345", "Re -2.770 3.202 -1.122", "Re -1.387 4.000 1.125", "Re 1.388 -4.000 -1.122", "Re 2.770 -3.201 1.125", "Re -2.775 -3.202 1.125", "Re -4.160 -0.802 1.125", "Re 4.161 0.803 -1.123", "Re 2.776 3.202 -1.123", "Re 2.768 1.598 -3.368", "Re -2.768 -1.598 3.371", "Re -0.003 -3.202 -3.370"]}, "run_times": ["r²SCAN relaxation of the perfect crystal, in the DFT code (2 atoms): 23 s on 8 vCPUs (AMD EPYC).", "r²SCAN relaxation of a fault, with single points of it and of the perfect crystal, in the DFT code (12 atoms): 305 s on 16 vCPUs (AMD EPYC).", "a search of a guest's sites and forms on the learned potential PET-MAD (144 atoms): 98 s on 16 vCPUs (Intel Xeon).", "r²SCAN runs of the wide cell without a guest, in the DFT code, 2 runs (144 atoms): 361 to 672 s each on 16 vCPUs (AMD EPYC, AMD EPYC 9755).", "r²SCAN relaxation and single point of a guest at one site, in the DFT code, 4 runs (145 atoms): 3,963 to 6,808 s each on 16 vCPUs (Intel Xeon).", "PBEsol search for the perfect crystal's volume, in the DFT code (2 atoms): 11 s on 8 vCPUs (AMD EPYC).", "PBEsol single points on r²SCAN's structures, in the DFT code, 2 runs (145 atoms): 1,251 to 1,701 s each on 16 vCPUs (AMD EPYC 9755, Intel Xeon).", "RPBE search for the perfect crystal's volume, in the DFT code (2 atoms): 14 s on 8 vCPUs (AMD EPYC).", "RPBE single points on r²SCAN's structures, in the DFT code, 2 runs (145 atoms): 840 to 1,276 s each on 16 vCPUs (Intel Xeon 6975P-C)."]}